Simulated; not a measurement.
{"material": "Fd-3m LaRu₂(110) on P6/mmm Li₃N(10-10)", "family": "metals on semiconductors and insulators", "design": {"substrate": "Li3N", "film": "LaRu2", "fit": 1}, "method": "One abrupt interface between two stoichiometric slabs in vacuum, at 0 K, with the film strained to the substrate. Indices are on the axes of each space group's standard setting. Each crystal was relaxed beforehand in r²SCAN+rVV10 in VASP. The learned potential PET-MAD ranked its faces and endings, and with D3 chose the arrangement, and but for magnetic metals and some other magnets set the film's thinning and inner displacements and each slab's far face, which DFT holds as they are. r²SCAN+rVV10 in our DFT code (PAW, 480 eV, dipole correction) relaxed up to 6 Å on each side of the interface, and the same atoms of each slab alone, for up to three pairs of endings. The values are those of the pair with the highest work of separation less the cost of its two cuts, which is the potential's less what the bare slabs gain in DFT. Band edges are those of the unstrained bulk crystals in HSE06, plus any spin–orbit shift from r²SCAN in VASP, lined up by the atoms' potentials in each slab's middle, and followed to the interface along any field there.", "check_against_measurements": {"summary": "The barriers were compared with published measurements on 249 pairs, whatever face was measured and with a pair's two barriers related by its measured gap, and were 0.45 eV off for electrons and 0.53 for holes (root mean square), with the largest misses on wide gaps. Their differences between two substrates under one metal beat predicting none, though for electrons only narrowly without the gaps of over 5 eV, but those between two metals on one substrate didn't: they were 0.44 eV off against 0.38, though 70% of those measured at 0.2 eV or more had the right sign. The works were compared with those of 62 pairs, mostly from liquid drops on ceramics or glass and then raised by 28% (the median by which the solid metals' calculated surface energies exceed their liquids' measured surface tensions), and were 0.76 J/m² too high on average, most of all on nitrides, SiC and diamond, and their differences were worse than predicting none (1.04 against 0.54 J/m²). The dipole is unchecked. Where two metals' barriers were calculated to differ by 0.65 eV or more, the measured difference was typically a third of that, so a ranking of metals is the calculation's, and may not hold in real contacts. The 25 electron barriers that were calculated at 0.6 eV or less, with 1.5 eV or more for holes, were 0.5 eV too low on average. About a fifth of the library was added after this comparison: most of its magnets, ordered alloys and semimetals, every crystal of over 24 atoms, and those with Pr, Nd or a noble gas. Eleven electron barriers with those metals, seven of them Cr's, were then 0.77 eV off, or 0.43 without Cr on BN, which was 2.2 eV too low. Three more were stopped unfinished.", "properties": {"electron barrier": {"bar": "missed, with an error in a change of substrate of 0.63 eV, against a bar of 0.40 and 1.31 for predicting no change", "least_change_taken_as_resolved": "0.65 eV"}, "hole barrier": {"bar": "missed, with an error in a change of substrate of 0.80 eV, against a bar of 0.40 and 1.71 for predicting no change", "least_change_taken_as_resolved": "0.8 eV"}}, "failed": {"a barrier's change between two metals on one substrate": "an error of 0.44 eV, against a bar of 0.40 and 0.38 for predicting no change", "work of separation": "an error in a change of 1.04 J/m², against a bar of 0.45 and 0.54 for predicting no change"}}, "known_limit": "Against measurements of liquid metals on crystals with a gap, this method's works of separation did worse than predicting no change. They are those of ideal, clean faces, and can be many times the measured ones, above all on diamond, SiC and nitrides.", "warnings": ["Nothing tests how far the two crystals would react in time, or whether this interface could be grown. Other faces, endings or oxygen contents can give very different values."], "caution": "Some of these results are doubtful; see the notes after them.", "substrate": {"formula": "Li3N", "space_group": "P6/mmm", "lattice_lengths_A": [3.611, 3.611, 3.853], "face": "(10-10)", "cells_in_the_ending": 1, "outer_planes_before_relaxing": "Li, LiN at 1.0 Å, Li at 2.1 Å", "on_the_relaxed_bare_face": "each element's outermost atom lies at a depth of 0.0 Å for Li and 1.0 Å for N", "hse06_gap_eV": 2.01, "r2scan_rvv10_gap_without_spin_orbit_coupling_eV": 1.44, "spin_orbit_coupling_included": false, "bare_ionisation_energy_eV": 3.34, "bare_electron_affinity_eV": 1.33}, "film": {"formula": "LaRu2", "space_group": "Fd-3m", "lattice_lengths_A": [7.657, 7.657, 7.657], "face": "(110)", "cells_in_the_ending": 1, "outer_planes_before_relaxing": "Ru₂, La₂Ru₂ at 1.4 Å, Ru₂ at 2.7 Å", "on_the_relaxed_bare_face": "each element's outermost atom lies at a depth of 0.0 Å for Ru and 0.6 Å for La", "note": "The lattice lengths are the unstrained crystal's, and the bare levels the strained film's.", "bare_work_function_eV": 3.64}, "fit": "2 cells of LaRu₂(110) on 6 of Li₃N(10-10), with [001] along [0001], in 83.5 Å² and 252 atoms; the film is strained by +0.6% and +0.0% in the plane and −0.3% along its normal", "values": {"electron_barrier_eV": -0.0, "hole_barrier_eV": 2.01, "work_of_separation_J_per_m2": 1.82, "shortest_distance_across_A": 1.97, "interface_dipole_eV": 2.31}, "standard_errors": {}, "definitions": {"electron_barrier_eV": "The substrate's conduction edge less the Fermi level.", "hole_barrier_eV": "The Fermi level less the substrate's valence edge.", "work_of_separation_J_per_m2": "The energy to part the interface into two relaxed slabs, with the film still strained.", "shortest_distance_across_A": "The shortest distance between an atom of the substrate and one of the film.", "interface_dipole_eV": "How far joining raises the film's levels against the substrate's, from where a common vacuum level puts them."}, "search": ["the learned potential PET-MAD, with D3's dispersion, relaxed 30 placings of 3 pairs of endings, and has a work of separation of 2.17 J/m² for this one", "Li₃N ends, before relaxing and in one cell of its face, in Li, LiN at 1.0 Å, Li at 2.1 Å", "LaRu₂ ends, before relaxing and in one cell of its face, in Ru₂, La₂Ru₂ at 1.4 Å, Ru₂ at 2.7 Å"], "other_endings": ["in the same DFT with LaRu₂ ending in Ru, La₂Ru₂ at 1.4 Å, Ru₂ at 2.7 Å (the cut goes through a plane of Ru₂, and leaves it partly filled, with Ru), which ranks 0.22 J/m² behind: electron barrier 0.00 eV, hole barrier 2.01 eV, dipole +1.97 eV and work of separation 1.54 J/m², with a bare work function of 3.30 eV for LaRu₂ and Ru–N nearest across (its joined cell's furthest atom, of Li, moved 2.24 Å; less sure, for a field in a slab, a negative barrier and a rearranged joined cell)", "in the same DFT with LaRu₂ ending in La₂Ru₂, Ru₂ at 1.4 Å, La₂Ru₂ at 2.7 Å, which ranks 0.38 J/m² behind: electron barrier 0.40 eV, hole barrier 1.61 eV, dipole +1.06 eV and work of separation 1.42 J/m², with a bare work function of 2.79 eV for LaRu₂ and La–N nearest across (its joined cell's furthest atom, of Li, moved 2.60 Å; less sure, for a rearranged joined cell)"], "bonding": "shortest distance across 1.97 Å (Ru–N, the film's atom first); contacts within 1.17 times their covalent radii and 0.7 Å of both atoms' shortest: Ru–N 4.8 per nm² at 1.97–2.03 Å, Ru–Li 22.8 per nm² at 2.38–3.08 Å, La–Li 7.2 per nm² at 2.92–3.18 Å, La–N 1.2 per nm² at 3.15 Å", "structure": {"cell_A": [[0.0, 7.706, 0.0], [-10.832, 0.0, 0.0], [0.0, 0.0, 50.4]], "symbols": "Li Li N Li Li Li N Li Li Li N Li Li Li N Li Li Li N Li Li Li N Li Li Li N Li Li Li N Li Li Li N Li Li Li N Li Li Li N Li Li Li N Li Li Li N Li Li Li N Li Li Li N Li Li Li N Li Li Li N Li Li Li N Li Li Li N Li Li Li N Li Li Li N Li Li Li N Li Li Li N Li Li Li N Li Li Li N Li Li Li N Li Li Li N Li Li Li N Li Li Li N Li Li Li N Li Li Li N Li Li Li N Li Li Li N Li Li Li N Li Li Li N Li Li Li N Li Li Li N Li Li Li N Li Li Li N Li Li Li N Li Li Li N Li Li Li N Li Li Li N Li Li Li N Li Li Li N Li Li Li N Li Li Li N Li Li Li N Li La La Ru Ru Ru Ru La La Ru Ru Ru Ru La La Ru Ru Ru Ru La La Ru Ru Ru Ru La La Ru Ru Ru Ru La La Ru Ru Ru Ru La La Ru Ru Ru Ru La La Ru Ru Ru Ru La La Ru Ru Ru Ru La La Ru Ru Ru Ru", "substrate_atoms": 192, "positions_from_the_learned_potential_A": [[-7.22, 1.92, 6.69], [-5.41, 7.71, 7.69], [-5.42, 1.92, 7.74], [-3.61, 1.92, 8.78], [-5.42, 1.93, 9.8], [-7.22, 0.0, 10.84], [-7.22, 1.93, 10.84], [-5.42, 1.93, 11.86], [-7.22, 1.93, 12.91], [-5.42, 0.0, 13.95], [-5.42, 1.93, 13.95], [-3.61, 1.93, 14.99], [-5.42, 1.93, 16.03], [-7.22, 0.0, 17.08], [-7.22, 1.93, 17.08], [-5.42, 1.93, 18.12], [-7.22, 1.93, 19.16], [-5.42, 0.0, 20.2], [-5.42, 1.93, 20.2], [-3.61, 1.93, 21.24], [-5.42, 1.93, 22.29], [-7.22, 0.0, 23.33], [-7.22, 1.93, 23.33], [-5.42, 1.93, 24.37], [-7.22, 1.93, 25.41], [-5.25, 7.64, 26.28], [-5.46, 1.86, 26.47], [-3.71, 1.69, 27.48], [-5.53, 2.23, 28.47], [-7.61, 7.23, 29.68], [-7.17, 1.39, 29.36], [-5.47, 0.48, 29.72], [-7.22, 5.78, 6.69], [-5.41, 3.85, 7.69], [-5.42, 5.78, 7.74], [-3.61, 5.78, 8.78], [-5.42, 5.78, 9.8], [-7.22, 3.85, 10.84], [-7.22, 5.78, 10.84], [-5.42, 5.78, 11.86], [-7.22, 5.78, 12.91], [-5.42, 3.85, 13.95], [-5.42, 5.78, 13.95], [-3.61, 5.78, 14.99], [-5.42, 5.78, 16.03], [-7.22, 3.85, 17.08], [-7.22, 5.78, 17.08], [-5.42, 5.78, 18.12], [-7.22, 5.78, 19.16], [-5.42, 3.85, 20.2], [-5.42, 5.78, 20.2], [-3.61, 5.78, 21.24], [-5.42, 5.78, 22.29], [-7.22, 3.85, 23.33], [-7.22, 5.78, 23.33], [-5.42, 5.78, 24.37], [-7.22, 5.78, 25.41], [-5.32, 3.82, 26.36], [-5.39, 5.75, 26.5], [-3.56, 5.87, 27.5], [-5.41, 5.78, 28.58], [-7.02, 3.24, 30.15], [-7.2, 5.31, 29.49], [-5.07, 4.78, 30.59], [-3.61, 1.92, 6.69], [-1.8, 7.71, 7.69], [-1.81, 1.92, 7.74], [-0.0, 1.92, 8.78], [-1.81, 1.93, 9.8], [-3.61, 0.0, 10.84], [-3.61, 1.93, 10.84], [-1.81, 1.93, 11.86], [-3.61, 1.93, 12.91], [-1.81, 0.0, 13.95], [-1.81, 1.93, 13.95], [-0.0, 1.93, 14.99], [-1.81, 1.93, 16.03], [-3.61, 0.0, 17.08], [-3.61, 1.93, 17.08], [-1.81, 1.93, 18.12], [-3.61, 1.93, 19.16], [-1.81, 0.0, 20.2], [-1.81, 1.93, 20.2], [-0.0, 1.93, 21.24], [-1.81, 1.93, 22.29], [-3.61, 0.0, 23.33], [-3.61, 1.93, 23.33], [-1.81, 1.93, 24.37], [-3.61, 1.93, 25.41], [-1.82, 7.68, 26.38], [-1.81, 1.87, 26.5], [-10.72, 1.62, 27.5], [-1.85, 1.77, 28.47], [-3.22, 7.69, 29.81], [-3.73, 1.85, 29.47], [-2.0, 2.58, 30.58], [-3.61, 5.78, 6.69], [-1.8, 3.85, 7.69], [-1.81, 5.78, 7.74], [-0.0, 5.78, 8.78], [-1.81, 5.78, 9.8], [-3.61, 3.85, 10.84], [-3.61, 5.78, 10.84], [-1.81, 5.78, 11.86], [-3.61, 5.78, 12.91], [-1.81, 3.85, 13.95], [-1.81, 5.78, 13.95], [-0.0, 5.78, 14.99], [-1.81, 5.78, 16.03], [-3.61, 3.85, 17.08], [-3.61, 5.78, 17.08], [-1.81, 5.78, 18.12], [-3.61, 5.78, 19.16], [-1.81, 3.85, 20.2], [-1.81, 5.78, 20.2], [-0.0, 5.78, 21.24], [-1.81, 5.78, 22.29], [-3.61, 3.85, 23.33], [-3.61, 5.78, 23.33], [-1.81, 5.78, 24.37], [-3.61, 5.78, 25.41], [-1.85, 3.82, 26.44], [-1.81, 5.77, 26.48], [-0.04, 5.94, 27.41], [-1.73, 5.74, 28.69], [-3.48, 3.82, 29.28], [-3.61, 5.78, 29.55], [-0.54, 4.65, 30.68], [-10.83, 1.92, 6.69], [-9.02, 7.71, 7.69], [-9.03, 1.92, 7.74], [-7.22, 1.92, 8.78], [-9.03, 1.93, 9.8], [-10.83, 0.0, 10.84], [-0.0, 1.93, 10.84], [-9.03, 1.93, 11.86], [-10.83, 1.93, 12.91], [-9.03, 0.0, 13.95], [-9.03, 1.93, 13.95], [-7.22, 1.93, 14.99], [-9.03, 1.93, 16.03], [-10.83, 0.0, 17.08], [-10.83, 1.93, 17.08], [-9.03, 1.93, 18.12], [-10.83, 1.93, 19.16], [-9.03, 0.0, 20.2], [-9.03, 1.93, 20.2], [-7.22, 1.93, 21.24], [-9.03, 1.93, 22.29], [-10.83, 0.0, 23.33], [-10.83, 1.93, 23.33], [-9.03, 1.93, 24.37], [-10.83, 1.93, 25.41], [-9.09, 7.69, 26.26], [-9.03, 1.92, 26.46], [-7.07, 0.77, 27.47], [-7.77, 2.72, 27.73], [-0.2, 7.55, 29.7], [-0.2, 1.92, 29.55], [-9.07, 1.57, 29.25], [-10.83, 5.78, 6.69], [-9.02, 3.85, 7.69], [-9.03, 5.78, 7.74], [-7.22, 5.78, 8.78], [-9.03, 5.78, 9.8], [-10.83, 3.85, 10.84], [-0.0, 5.78, 10.84], [-9.03, 5.78, 11.86], [-10.83, 5.78, 12.91], [-9.03, 3.85, 13.95], [-9.03, 5.78, 13.95], [-7.22, 5.78, 14.99], [-9.03, 5.78, 16.03], [-10.83, 3.85, 17.08], [-10.83, 5.78, 17.08], [-9.03, 5.78, 18.12], [-10.83, 5.78, 19.16], [-9.03, 3.85, 20.2], [-9.03, 5.78, 20.2], [-7.22, 5.78, 21.24], [-9.03, 5.78, 22.29], [-10.83, 3.85, 23.33], [-10.83, 5.78, 23.33], [-9.03, 5.78, 24.37], [-10.83, 5.78, 25.41], [-9.2, 3.87, 26.21], [-8.99, 5.78, 26.4], [-7.16, 5.42, 27.46], [-9.02, 5.88, 28.34], [-10.8, 3.72, 28.67], [-10.65, 5.66, 29.31], [-9.13, 4.65, 30.1], [-7.61, 1.12, 43.51], [-10.23, 6.03, 43.71], [-0.79, 3.75, 43.2], [-8.82, 3.8, 43.2], [-10.25, 1.89, 42.1], [-7.52, 5.69, 41.98], [-10.26, 4.71, 40.61], [-7.53, 2.71, 40.62], [-8.99, 7.55, 40.93], [-0.69, 7.59, 40.98], [-7.63, 5.73, 39.4], [-10.29, 1.77, 39.4], [-7.69, 0.84, 38.07], [-10.39, 6.63, 38.06], [-0.86, 3.7, 38.04], [-8.96, 3.79, 38.09], [-10.39, 1.82, 36.72], [-7.65, 5.68, 36.71], [-10.26, 4.71, 35.38], [-7.69, 2.75, 35.29], [-8.96, 7.61, 35.2], [-0.75, 7.57, 35.35], [-7.57, 5.84, 34.07], [-10.27, 1.74, 33.97], [-7.55, 1.19, 32.12], [-10.15, 6.54, 32.4], [-0.9, 3.79, 32.92], [-8.91, 3.82, 32.57], [-10.42, 2.24, 31.37], [-7.32, 5.46, 31.45], [-2.19, 1.12, 43.51], [-4.81, 6.03, 43.71], [-6.2, 3.75, 43.2], [-3.4, 3.8, 43.2], [-4.83, 1.89, 42.1], [-2.1, 5.69, 41.98], [-4.84, 4.71, 40.61], [-2.12, 2.71, 40.62], [-3.57, 7.55, 40.93], [-6.11, 7.59, 40.98], [-2.21, 5.73, 39.4], [-4.87, 1.77, 39.4], [-2.27, 0.84, 38.07], [-4.98, 6.63, 38.06], [-6.28, 3.7, 38.04], [-3.55, 3.79, 38.09], [-4.97, 1.82, 36.72], [-2.24, 5.68, 36.71], [-4.93, 4.71, 35.36], [-2.22, 2.76, 35.43], [-3.57, 7.57, 35.46], [-6.24, 7.7, 35.24], [-2.08, 5.75, 34.12], [-4.92, 1.79, 34.03], [-2.08, 0.76, 32.81], [-4.88, 6.77, 32.66], [-6.17, 3.69, 32.77], [-3.44, 3.78, 32.65], [-4.48, 2.18, 31.3], [-2.66, 5.56, 31.3]], "relaxed_positions_A": [[-7.22, 1.92, 6.69], [-5.41, 7.71, 7.69], [-5.42, 1.92, 7.74], [-3.61, 1.92, 8.78], [-5.42, 1.93, 9.8], [-7.22, 0.0, 10.84], [-7.22, 1.93, 10.84], [-5.42, 1.93, 11.86], [-7.22, 1.93, 12.91], [-5.42, 0.0, 13.95], [-5.42, 1.93, 13.95], [-3.61, 1.93, 14.99], [-5.42, 1.93, 16.03], [-7.22, 0.0, 17.08], [-7.22, 1.93, 17.08], [-5.42, 1.93, 18.12], [-7.22, 1.93, 19.16], [-5.42, 0.0, 20.2], [-5.42, 1.93, 20.2], [-3.61, 1.93, 21.24], [-5.42, 1.93, 22.29], [-7.22, 0.0, 23.33], [-7.22, 1.93, 23.33], [-5.42, 1.93, 24.37], [-7.22, 1.93, 25.41], [-5.16, 7.63, 26.25], [-5.41, 1.84, 26.43], [-3.73, 1.72, 27.55], [-5.58, 2.35, 28.56], [-7.63, 7.27, 29.76], [-7.24, 1.41, 29.33], [-5.58, 0.64, 29.94], [-7.22, 5.78, 6.69], [-5.41, 3.85, 7.69], [-5.42, 5.78, 7.74], [-3.61, 5.78, 8.78], [-5.42, 5.78, 9.8], [-7.22, 3.85, 10.84], [-7.22, 5.78, 10.84], [-5.42, 5.78, 11.86], [-7.22, 5.78, 12.91], [-5.42, 3.85, 13.95], [-5.42, 5.78, 13.95], [-3.61, 5.78, 14.99], [-5.42, 5.78, 16.03], [-7.22, 3.85, 17.08], [-7.22, 5.78, 17.08], [-5.42, 5.78, 18.12], [-7.22, 5.78, 19.16], [-5.42, 3.85, 20.2], [-5.42, 5.78, 20.2], [-3.61, 5.78, 21.24], [-5.42, 5.78, 22.29], [-7.22, 3.85, 23.33], [-7.22, 5.78, 23.33], [-5.42, 5.78, 24.37], [-7.22, 5.78, 25.41], [-5.33, 3.8, 26.4], [-5.39, 5.75, 26.47], [-3.53, 5.79, 27.54], [-5.4, 5.93, 28.64], [-7.13, 3.25, 30.26], [-7.15, 5.39, 29.61], [-5.18, 4.82, 30.58], [-3.61, 1.92, 6.69], [-1.8, 7.71, 7.69], [-1.81, 1.92, 7.74], [-0.0, 1.92, 8.78], [-1.81, 1.93, 9.8], [-3.61, 0.0, 10.84], [-3.61, 1.93, 10.84], [-1.81, 1.93, 11.86], [-3.61, 1.93, 12.91], [-1.81, 0.0, 13.95], [-1.81, 1.93, 13.95], [0.0, 1.93, 14.99], [-1.81, 1.93, 16.03], [-3.61, 0.0, 17.08], [-3.61, 1.93, 17.08], [-1.81, 1.93, 18.12], [-3.61, 1.93, 19.16], [-1.81, 0.0, 20.2], [-1.81, 1.93, 20.2], [0.0, 1.93, 21.24], [-1.81, 1.93, 22.29], [-3.61, 0.0, 23.33], [-3.61, 1.93, 23.33], [-1.81, 1.93, 24.37], [-3.61, 1.93, 25.41], [-1.81, 7.66, 26.45], [-1.82, 1.85, 26.5], [-10.67, 1.65, 27.58], [-1.84, 1.76, 28.55], [-3.28, 7.75, 29.95], [-3.8, 1.92, 29.58], [-2.0, 2.54, 30.7], [-3.61, 5.78, 6.69], [-1.8, 3.85, 7.69], [-1.81, 5.78, 7.74], [-0.0, 5.78, 8.78], [-1.81, 5.78, 9.8], [-3.61, 3.85, 10.84], [-3.61, 5.78, 10.84], [-1.81, 5.78, 11.86], [-3.61, 5.78, 12.91], [-1.81, 3.85, 13.95], [-1.81, 5.78, 13.95], [0.0, 5.78, 14.99], [-1.81, 5.78, 16.03], [-3.61, 3.85, 17.08], [-3.61, 5.78, 17.08], [-1.81, 5.78, 18.12], [-3.61, 5.78, 19.16], [-1.81, 3.85, 20.2], [-1.81, 5.78, 20.2], [0.0, 5.78, 21.24], [-1.81, 5.78, 22.29], [-3.61, 3.85, 23.33], [-3.61, 5.78, 23.33], [-1.81, 5.78, 24.37], [-3.61, 5.78, 25.41], [-1.83, 3.8, 26.53], [-1.81, 5.75, 26.43], [-0.05, 5.8, 27.43], [-1.71, 5.75, 28.82], [-3.46, 3.85, 29.47], [-3.6, 5.82, 29.59], [-0.56, 4.86, 30.84], [-10.83, 1.92, 6.69], [-9.02, 7.71, 7.69], [-9.03, 1.92, 7.74], [-7.22, 1.92, 8.78], [-9.03, 1.93, 9.8], [-10.83, 0.0, 10.84], [-0.0, 1.93, 10.84], [-9.03, 1.93, 11.86], [-10.83, 1.93, 12.91], [-9.03, 0.0, 13.95], [-9.03, 1.93, 13.95], [-7.22, 1.93, 14.99], [-9.03, 1.93, 16.03], [-10.83, 0.0, 17.08], [-10.83, 1.93, 17.08], [-9.03, 1.93, 18.12], [-10.83, 1.93, 19.16], [-9.03, 0.0, 20.2], [-9.03, 1.93, 20.2], [-7.22, 1.93, 21.24], [-9.03, 1.93, 22.29], [-10.83, 0.0, 23.33], [-10.83, 1.93, 23.33], [-9.03, 1.93, 24.37], [-10.83, 1.93, 25.41], [-9.05, 7.7, 26.37], [-9.08, 1.93, 26.35], [-6.84, 0.78, 27.52], [-8.1, 2.47, 27.9], [-0.19, 7.47, 29.9], [-0.22, 1.85, 29.7], [-9.1, 1.47, 29.7], [-10.83, 5.78, 6.69], [-9.02, 3.85, 7.69], [-9.03, 5.78, 7.74], [-7.22, 5.78, 8.78], [-9.03, 5.78, 9.8], [-10.83, 3.85, 10.84], [-0.0, 5.78, 10.84], [-9.03, 5.78, 11.86], [-10.83, 5.78, 12.91], [-9.03, 3.85, 13.95], [-9.03, 5.78, 13.95], [-7.22, 5.78, 14.99], [-9.03, 5.78, 16.03], [-10.83, 3.85, 17.08], [-10.83, 5.78, 17.08], [-9.03, 5.78, 18.12], [-10.83, 5.78, 19.16], [-9.03, 3.85, 20.2], [-9.03, 5.78, 20.2], [-7.22, 5.78, 21.24], [-9.03, 5.78, 22.29], [-10.83, 3.85, 23.33], [-10.83, 5.78, 23.33], [-9.03, 5.78, 24.37], [-10.83, 5.78, 25.41], [-9.18, 3.87, 26.25], [-8.99, 5.77, 26.38], [-7.13, 5.37, 27.52], [-9.01, 5.85, 28.36], [-10.79, 3.67, 29.02], [-10.64, 5.59, 29.3], [-9.12, 4.84, 30.28], [-7.58, 1.14, 43.72], [-10.21, 6.06, 43.93], [-0.77, 3.77, 43.41], [-8.8, 3.83, 43.41], [-10.23, 1.91, 42.31], [-7.49, 5.71, 42.19], [-10.24, 4.73, 40.82], [-7.51, 2.73, 40.83], [-8.97, 7.58, 41.14], [-0.67, 7.61, 41.19], [-7.61, 5.75, 39.61], [-10.26, 1.79, 39.61], [-7.67, 0.87, 38.28], [-10.37, 6.65, 38.27], [-0.84, 3.72, 38.25], [-8.94, 3.81, 38.3], [-10.37, 1.85, 36.93], [-7.63, 5.7, 36.92], [-10.26, 4.67, 35.59], [-7.62, 2.84, 35.55], [-9.01, 7.69, 35.42], [-0.74, 7.61, 35.67], [-7.56, 5.98, 34.3], [-10.21, 1.78, 34.13], [-7.52, 1.18, 32.46], [-10.17, 6.6, 32.84], [-0.95, 3.77, 33.0], [-8.86, 3.84, 32.75], [-10.46, 2.29, 31.56], [-7.29, 5.54, 31.63], [-2.17, 1.14, 43.72], [-4.79, 6.06, 43.93], [-6.18, 3.77, 43.41], [-3.38, 3.83, 43.41], [-4.81, 1.91, 42.31], [-2.08, 5.71, 42.19], [-4.82, 4.73, 40.82], [-2.1, 2.73, 40.83], [-3.55, 7.58, 41.14], [-6.09, 7.61, 41.19], [-2.19, 5.75, 39.61], [-4.85, 1.79, 39.61], [-2.25, 0.87, 38.28], [-4.96, 6.65, 38.27], [-6.26, 3.72, 38.25], [-3.52, 3.81, 38.3], [-4.95, 1.85, 36.93], [-2.21, 5.7, 36.92], [-4.9, 4.72, 35.58], [-2.19, 2.76, 35.68], [-3.57, 7.6, 35.65], [-6.17, 7.76, 35.42], [-2.07, 5.71, 34.37], [-4.89, 1.88, 34.2], [-2.13, 0.76, 33.06], [-4.84, 6.73, 32.9], [-6.17, 3.74, 32.82], [-3.38, 3.81, 32.81], [-4.51, 2.26, 31.42], [-2.76, 5.61, 31.36]], "largest_force_eV_per_A": 0.057}, "notes_on_the_results": {"warnings": ["The slab of Li₃N carries a field, by which its levels are put 0.22 eV lower at the interface than in its middle. The values are less sure for that.", "A negative barrier's size isn't reliable, since the edges were corrected after the charge had settled, and the k-mesh misses the band's extremum. It means that there is little or no barrier, and that the other is about the gap.", "The joined cell has rearranged, moving an atom of Li in Li₃N by 1.6 Å, and another search could end elsewhere."]}, "run_times": ["structure search with the learned potential PET-MAD and D3 (252 atoms): 734 s on 16 vCPUs (Intel Xeon).", "r²SCAN+rVV10 potentials and edges of a bulk crystal in our DFT code (4 atoms): 4 s on 16 vCPUs (AMD EPYC).", "HSE06 band edges of a bulk crystal in our DFT code (4 atoms): 6 s on 16 vCPUs (AMD EPYC).", "r²SCAN+rVV10 relaxation of a slab in our DFT code (252 atoms): 3,440 s on 16 vCPUs (Intel Xeon).", "r²SCAN+rVV10 single point of a slab in our DFT code (252 atoms): 1,815 s on 60 vCPUs (Intel Xeon).", "r²SCAN+rVV10 relaxation of a slab in our DFT code, 7 runs (60 to 252 atoms): 118 to 2,942 s each on 16 vCPUs (Intel Xeon).", "r²SCAN+rVV10 single point of a slab in our DFT code, 4 runs (60 to 192 atoms): 98 to 211 s each on 16 vCPUs (Intel Xeon).", "r²SCAN+rVV10 single point of a slab in our DFT code, 2 runs (252 atoms): 332 to 450 s each on 60 vCPUs (AMD EPYC, Intel Xeon)."]}